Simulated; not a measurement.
{"material": "amorphous Ge₁₆Se₈₄", "family": "chalcogenide glasses", "design": {"Ge": 16, "As": 0, "Sb": 0, "Si": 0, "Ga": 0, "chalcogens": {"Se": 100}}, "nominal_atomic_percent": {"Ge": 16, "Se": 84.0}, "method": "One small cell of this glass, which a learned potential quenched from the melt. r²SCAN-D3 in the DFT code relaxed the atoms without spin, in a cell whose volume the potential had set, and HSE06 was run on the result. A gap lies between a cell's highest filled and lowest empty levels at Γ. The gap without tail states leaves about four orbitals per hundred atoms out of each band. The formation energy is from the elements' crystals, with no correction. The quench is many orders of magnitude faster than any real melt's, and the glass has no hydrogen or pores, so a deposited film may be denser or lighter. This composition may crystallise or unmix when it is really melted. In tests r²SCAN-D3 lowered the potential's resting cells by 20 to 75 meV/atom, so the potential's structures are approximate.", "check_against_measurements": "None of these values has been checked against measurements.", "atoms_in_the_cell": {"Ge": 13, "Se": 68}, "shows_crystalline_order": false, "formation_energy_ev_per_atom": -0.049, "r2scan_gap_ev": 1.212, "r2scan_gap_without_tail_states_ev": 1.681, "hse06_gap_ev": 1.805, "hse06_gap_without_tail_states_ev": 2.3, "relaxation": {"converged": true, "steps": 36, "energy_change_ev": -3.558, "largest_force_left_ev_per_angstrom": 0.037}, "structure_from_the_learned_potential": {"cubic_cell_side_angstrom": 13.765, "positions_angstrom": {"Ge": [[13.54, 3.677, 4.797], [12.139, 8.798, 6.862], [9.677, 6.519, 7.385], [6.716, 7.066, 3.953], [1.416, 6.291, 12.776], [4.722, 4.836, 3.222], [7.511, 0.295, 8.396], [9.393, 0.24, 2.061], [2.64, 12.108, 12.612], [13.225, 6.305, 2.272], [12.467, 11.381, 5.411], [11.579, 3.066, 1.871], [7.237, 13.203, 5.04]], "Se": [[11.586, 10.994, 7.579], [11.457, 2.699, 4.197], [1.644, 11.81, 10.455], [12.775, 1.228, 11.373], [3.331, 3.939, 4.953], [7.038, 7.252, 10.958], [6.203, 1.929, 7.246], [8.382, 1.215, 3.978], [9.248, 1.492, 9.533], [10.459, 4.268, 7.452], [10.46, 7.478, 9.426], [4.989, 10.599, 4.736], [12.815, 0.317, 13.562], [11.267, 8.933, 0.547], [2.532, 9.416, 1.269], [6.728, 8.184, 6.067], [12.004, 7.721, 12.44], [5.577, 8.724, 9.862], [6.133, 12.852, 9.927], [7.98, 11.812, 10.944], [7.82, 6.847, 0.614], [12.002, 13.141, 10.162], [13.005, 8.697, 2.075], [8.571, 3.623, 8.742], [8.636, 13.48, 12.456], [9.731, 2.158, 0.713], [8.454, 12.452, 6.929], [3.006, 4.601, 9.042], [3.451, 8.322, 10.814], [10.416, 7.796, 5.556], [5.451, 2.774, 11.071], [2.733, 0.679, 1.381], [10.604, 11.273, 3.912], [13.529, 6.032, 4.633], [1.481, 5.564, 1.271], [4.804, 9.864, 0.815], [7.787, 8.553, 12.766], [1.286, 11.295, 0.626], [3.026, 0.684, 12.811], [7.073, 3.73, 12.489], [3.759, 6.559, 12.324], [5.154, 0.34, 5.835], [13.71, 13.358, 5.096], [4.848, 11.2, 12.668], [13.196, 11.326, 11.091], [4.583, 13.284, 2.256], [11.46, 12.838, 2.356], [7.317, 6.31, 7.404], [6.941, 11.311, 3.621], [5.32, 4.463, 9.446], [8.337, 8.102, 2.536], [4.529, 7.197, 3.024], [11.25, 5.358, 1.369], [0.236, 4.719, 11.428], [13.631, 3.106, 7.146], [13.633, 2.127, 1.063], [6.981, 4.708, 3.967], [0.475, 8.39, 12.179], [12.721, 7.456, 8.694], [7.994, 12.549, 0.792], [3.419, 12.161, 3.959], [2.119, 3.429, 10.874], [1.803, 1.784, 7.277], [4.324, 3.917, 1.056], [1.692, 2.834, 3.654], [6.387, 2.798, 0.757], [1.013, 13.338, 7.194], [0.084, 9.438, 5.353]]}}, "structure_relaxed_by_dft": {"cubic_cell_side_angstrom": 13.765, "positions_angstrom": {"Ge": [[13.631, 3.419, 4.716], [12.062, 8.512, 6.633], [9.501, 6.283, 7.07], [6.252, 7.489, 3.951], [1.164, 6.376, 12.88], [4.469, 5.089, 3.228], [8.05, 0.749, 8.678], [9.331, 0.079, 1.958], [2.751, 11.779, 12.586], [12.961, 6.189, 2.329], [12.27, 11.221, 5.338], [11.63, 2.954, 1.64], [7.352, 13.383, 5.403]], "Se": [[11.249, 10.616, 7.39], [11.664, 2.351, 3.935], [2.056, 11.544, 10.262], [13.488, 0.714, 10.926], [3.414, 3.717, 4.892], [6.875, 7.854, 10.581], [7.055, 2.414, 7.341], [8.429, 1.129, 3.873], [10.172, 1.501, 9.516], [10.483, 4.129, 6.913], [10.321, 7.256, 9.109], [4.559, 11.059, 4.885], [13.189, 0.288, 13.301], [10.806, 8.535, 0.614], [2.131, 9.781, 1.747], [6.758, 8.383, 6.133], [11.829, 8.101, 12.183], [4.858, 9.037, 10.054], [6.618, 13.744, 10.446], [7.74, 11.756, 10.977], [7.241, 7.04, 0.658], [12.254, 12.779, 10.056], [12.544, 8.55, 2.096], [10.182, 3.801, 9.266], [9.267, 12.18, 12.663], [9.815, 1.909, 0.531], [8.612, 12.676, 7.266], [3.234, 3.317, 9.639], [3.156, 7.442, 10.222], [10.329, 7.549, 5.274], [6.802, 3.478, 10.707], [3.031, 0.862, 1.03], [10.481, 11.118, 3.772], [13.561, 5.785, 4.604], [1.222, 5.455, 1.313], [4.337, 10.521, 1.584], [7.794, 8.535, 12.611], [1.121, 11.595, 0.586], [3.731, 0.205, 12.697], [7.337, 4.374, 12.808], [3.472, 6.652, 12.44], [5.537, 0.95, 6.201], [13.531, 13.155, 4.926], [4.494, 10.207, 13.021], [13.654, 10.812, 10.4], [4.718, 0.467, 2.616], [11.365, 12.605, 2.17], [7.111, 6.366, 7.26], [6.722, 11.432, 4.135], [5.022, 4.788, 9.921], [7.649, 8.624, 2.387], [3.926, 7.39, 3.483], [11.029, 5.231, 1.362], [0.214, 4.895, 11.28], [13.642, 2.912, 7.083], [13.719, 2.3, 0.574], [6.777, 5.178, 3.77], [0.264, 8.555, 12.62], [12.581, 7.114, 8.475], [7.826, 12.413, 0.816], [3.566, 13.224, 4.364], [1.87, 3.239, 11.555], [1.703, 1.438, 7.168], [4.167, 4.255, 1.016], [1.813, 2.566, 3.639], [6.196, 3.13, 0.679], [0.92, 13.01, 7.022], [0.005, 9.333, 5.212]]}}, "run_times": ["a learned potential's quench at 0.5 K/ps in LAMMPS, 4 melts to a run, 4 runs (400 atoms): 5,649 to 5,684 s each on 4 vCPUs (AMD EPYC).", "a learned potential's quench of 6 small cells in LAMMPS (81 atoms): 181 s on 4 vCPUs (AMD EPYC).", "r²SCAN-D3 relaxation, 6 runs (81 atoms): 292 to 906 s each on 16 vCPUs (AMD EPYC, Intel Xeon).", "r²SCAN-D3 single point, 6 runs (81 atoms): 13 to 22 s each on 16 vCPUs (AMD EPYC, Intel Xeon).", "HSE06 single point, 6 runs (81 atoms): 37 to 71 s each on 16 vCPUs (AMD EPYC, Intel Xeon)."]}